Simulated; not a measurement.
{"material": "Fd-3m YRh₂(100) on Pca2₁ ZrO₂(100)", "family": "metals on semiconductors and insulators", "design": {"substrate": "ZrO2 Pca2_1", "film": "YRh2", "fit": 1}, "method": "One abrupt interface between two stoichiometric slabs in vacuum, at 0 K, with the film strained to the substrate. Indices are on the axes of each space group's standard setting. Each crystal was relaxed beforehand in r²SCAN+rVV10 in VASP. The learned potential PET-MAD ranked its faces and endings, and with D3 chose the arrangement, and but for magnetic metals and some other magnets set the film's thinning and inner displacements and each slab's far face, which DFT holds as they are. r²SCAN+rVV10 in our DFT code (PAW, 480 eV, dipole correction) relaxed up to 6 Å on each side of the interface, and the same atoms of each slab alone, for up to three pairs of endings. The values are those of the pair with the highest work of separation less the cost of its two cuts, which is the potential's less what the bare slabs gain in DFT. Band edges are those of the unstrained bulk crystals in HSE06, plus any spin–orbit shift from r²SCAN in VASP, lined up by the atoms' potentials in each slab's middle, and followed to the interface along any field there.", "check_against_measurements": {"summary": "The barriers were compared with published measurements on 249 pairs, whatever face was measured and with a pair's two barriers related by its measured gap, and were 0.45 eV off for electrons and 0.53 for holes (root mean square), with the largest misses on wide gaps. Their differences between two substrates under one metal beat predicting none, though for electrons only narrowly without the gaps of over 5 eV, but those between two metals on one substrate didn't: they were 0.44 eV off against 0.38, though 70% of those measured at 0.2 eV or more had the right sign. The works were compared with those of 62 pairs, mostly from liquid drops on ceramics or glass and then raised by 28% (the median by which the solid metals' calculated surface energies exceed their liquids' measured surface tensions), and were 0.76 J/m² too high on average, most of all on nitrides, SiC and diamond, and their differences were worse than predicting none (1.04 against 0.54 J/m²). The dipole is unchecked. Where two metals' barriers were calculated to differ by 0.65 eV or more, the measured difference was typically a third of that, so a ranking of metals is the calculation's, and may not hold in real contacts. The 25 electron barriers that were calculated at 0.6 eV or less, with 1.5 eV or more for holes, were 0.5 eV too low on average. About a fifth of the library was added after this comparison: most of its magnets, ordered alloys and semimetals, every crystal of over 24 atoms, and those with Pr, Nd or a noble gas. Eleven electron barriers with those metals, seven of them Cr's, were then 0.77 eV off, or 0.43 without Cr on BN, which was 2.2 eV too low. Three more were stopped unfinished.", "properties": {"electron barrier": {"bar": "missed, with an error in a change of substrate of 0.63 eV, against a bar of 0.40 and 1.31 for predicting no change", "least_change_taken_as_resolved": "0.65 eV"}, "hole barrier": {"bar": "missed, with an error in a change of substrate of 0.80 eV, against a bar of 0.40 and 1.71 for predicting no change", "least_change_taken_as_resolved": "0.8 eV"}}, "failed": {"a barrier's change between two metals on one substrate": "an error of 0.44 eV, against a bar of 0.40 and 0.38 for predicting no change", "work of separation": "an error in a change of 1.04 J/m², against a bar of 0.45 and 0.54 for predicting no change"}}, "known_limit": "Against measurements of liquid metals on crystals with a gap, this method's works of separation did worse than predicting no change. They are those of ideal, clean faces, and can be many times the measured ones, above all on diamond, SiC and nitrides.", "warnings": ["Nothing tests how far the two crystals would react in time, or whether this interface could be grown. Other faces, endings or oxygen contents can give very different values."], "caution": "Some of these results are doubtful; see the notes after them.", "substrate": {"formula": "ZrO2", "space_group": "Pca2_1", "lattice_lengths_A": [5.272, 5.064, 5.085], "face": "(100)", "cells_in_the_ending": 1, "outer_planes_before_relaxing": "O, O at 0.5 Å, Zr at 1.1 Å, Zr at 1.4 Å (the cut goes through a plane of O₂, and leaves it partly filled, with O)", "on_the_relaxed_bare_face": "each element's outermost atom lies at a depth of 0.0 Å for O and 0.9 Å for Zr", "hse06_gap_eV": 5.5, "r2scan_rvv10_gap_without_spin_orbit_coupling_eV": 4.39, "spin_orbit_coupling_included": true, "bare_ionisation_energy_eV": 8.54, "bare_electron_affinity_eV": 3.04}, "film": {"formula": "YRh2", "space_group": "Fd-3m", "lattice_lengths_A": [7.482, 7.482, 7.482], "face": "(100)", "cells_in_the_ending": 1, "outer_planes_before_relaxing": "Rh₂, Y at 0.9 Å, Rh₂ at 1.9 Å, Y at 2.8 Å", "on_the_relaxed_bare_face": "each element's outermost atom lies at a depth of 0.0 Å for Rh and 0.6 Å for Y", "note": "The lattice lengths are the unstrained crystal's, and the bare levels the strained film's.", "bare_work_function_eV": 4.37}, "fit": "1 cell of YRh₂(100) on 1 of ZrO₂(100), with [01-1] along [010], in 25.8 Å² and 63 atoms; the film is strained by −3.9% and −4.3% in the plane and +5.1% along its normal", "values": {"electron_barrier_eV": 1.35, "hole_barrier_eV": 4.16, "work_of_separation_J_per_m2": 2.14, "shortest_distance_across_A": 2.21, "interface_dipole_eV": -0.01}, "standard_errors": {"work_of_separation_J_per_m2": 0.13, "electron_barrier_eV": 0.15, "hole_barrier_eV": 0.15, "interface_dipole_eV": 0.5, "shortest_distance_across_A": 0.01}, "definitions": {"electron_barrier_eV": "The substrate's conduction edge less the Fermi level.", "hole_barrier_eV": "The Fermi level less the substrate's valence edge.", "work_of_separation_J_per_m2": "The energy to part the interface into two relaxed slabs, with the film still strained.", "shortest_distance_across_A": "The shortest distance between an atom of the substrate and one of the film.", "interface_dipole_eV": "How far joining raises the film's levels against the substrate's, from where a common vacuum level puts them.", "standard_errors": "Rough allowances for tied endings, a field in a slab, charge in r²SCAN's bands or a semimetal's gap on the k-mesh. They aren't statistical, and leave out the method's own error."}, "search": ["the learned potential PET-MAD, with D3's dispersion, relaxed 32 placings of 3 pairs of endings, and has a work of separation of 2.12 J/m² for this one", "ZrO₂ ends, before relaxing and in one cell of its face, in O, O at 0.5 Å, Zr at 1.1 Å, Zr at 1.4 Å (the cut goes through a plane of O₂, and leaves it partly filled, with O)", "YRh₂ ends, before relaxing and in one cell of its face, in Rh₂, Y at 0.9 Å, Rh₂ at 1.9 Å, Y at 2.8 Å"], "other_endings": ["in the same DFT with YRh₂ ending in Rh, Y at 0.9 Å, Rh₂ at 1.9 Å, Y at 2.8 Å (the cut goes through a plane of Rh₂, and leaves it partly filled, with Rh), which ranks 0.03 J/m² behind: electron barrier 1.41 eV, hole barrier 4.10 eV, dipole −0.81 eV and work of separation 2.33 J/m², with a bare work function of 3.63 eV for YRh₂ and Rh–O nearest across (its joined cell's furthest atom, of O, moved 0.59 Å)", "in the same DFT with YRh₂ ending in Y, Rh₂ at 0.9 Å, Y at 1.9 Å, Rh₂ at 2.8 Å, which ranks 0.27 J/m² behind: electron barrier 1.04 eV, hole barrier 4.46 eV, dipole −1.01 eV and work of separation 1.88 J/m², with a bare work function of 3.07 eV for YRh₂ and Y–O nearest across (its joined cell's furthest atom, of O, moved 0.53 Å)", "another pair of endings ties with the first, in this ranking or in the potential's alone, so its values could have come first"], "bonding": "shortest distance across 2.21 Å (Rh–O, the film's atom first); contacts within 1.17 times their covalent radii and 0.7 Å of both atoms' shortest: Rh–O 7.8 per nm² at 2.21–2.29 Å, Y–O 7.8 per nm² at 2.25–2.34 Å, Rh–Zr 7.8 per nm² at 2.72–2.83 Å", "structure": {"cell_A": [[5.064, 0.0, 0.0], [0.0, 5.085, 0.0], [0.0, 0.0, 46.08]], "symbols": "O O Zr Zr O O O O Zr Zr O O O O Zr Zr O O O O Zr Zr O O O O Zr Zr O O O O Zr Zr O O O O Zr Zr O O Y Rh Rh Y Rh Rh Y Rh Rh Y Rh Rh Y Rh Rh Y Rh Rh Y Rh Rh", "substrate_atoms": 42, "positions_from_the_learned_potential_A": [[0.03, 3.84, 7.06], [2.51, 1.14, 7.24], [1.22, 2.55, 8.01], [3.83, 5.04, 8.17], [2.74, 3.48, 8.87], [0.1, 1.27, 9.12], [0.11, 3.8, 9.66], [2.77, 0.86, 9.99], [3.85, 2.54, 10.61], [1.19, 5.06, 10.9], [2.21, 3.31, 11.49], [4.89, 1.26, 11.91], [4.88, 3.8, 12.23], [2.17, 0.71, 12.7], [1.18, 2.55, 13.24], [3.88, 0.01, 13.56], [2.89, 3.25, 14.1], [0.19, 1.27, 14.63], [0.19, 3.81, 14.81], [2.89, 0.71, 15.34], [3.88, 2.55, 15.87], [1.18, 0.01, 16.2], [2.17, 3.25, 16.73], [4.87, 1.27, 17.26], [4.87, 3.81, 17.45], [2.17, 0.71, 17.97], [1.18, 2.55, 18.51], [3.88, 0.01, 18.83], [2.89, 3.25, 19.37], [0.18, 1.27, 19.89], [0.19, 3.81, 20.15], [2.85, 0.76, 20.63], [3.87, 2.54, 21.14], [1.18, 0.01, 21.45], [2.27, 3.38, 22.11], [4.9, 1.26, 22.45], [4.93, 3.8, 22.86], [2.18, 0.85, 23.27], [1.2, 2.53, 23.84], [3.84, 0.01, 24.03], [2.68, 3.48, 24.87], [4.84, 1.56, 25.0], [1.19, 5.02, 39.02], [4.94, 2.48, 38.14], [2.51, 2.49, 38.14], [3.72, 5.02, 37.02], [1.19, 3.74, 36.25], [1.2, 1.22, 36.25], [3.72, 2.48, 35.17], [2.45, 5.02, 34.25], [5.0, 5.03, 34.25], [1.19, 2.48, 33.25], [3.72, 1.21, 32.27], [3.72, 3.75, 32.27], [1.2, 5.03, 31.25], [4.98, 2.47, 30.32], [2.48, 2.49, 30.32], [3.73, 5.03, 29.18], [1.03, 3.71, 28.35], [1.37, 1.23, 28.37], [3.72, 2.5, 26.75], [2.44, 4.97, 26.51], [5.05, 5.06, 26.48]], "relaxed_positions_A": [[0.03, 3.84, 7.06], [2.51, 1.14, 7.24], [1.22, 2.55, 8.01], [3.83, 5.04, 8.17], [2.74, 3.48, 8.87], [0.1, 1.27, 9.12], [0.11, 3.8, 9.66], [2.77, 0.86, 9.99], [3.85, 2.54, 10.61], [1.19, 5.06, 10.9], [2.21, 3.31, 11.49], [4.89, 1.26, 11.91], [4.88, 3.8, 12.23], [2.17, 0.71, 12.7], [1.18, 2.55, 13.24], [3.88, 0.01, 13.56], [2.89, 3.25, 14.1], [0.19, 1.27, 14.63], [0.19, 3.81, 14.81], [2.89, 0.71, 15.34], [3.88, 2.55, 15.87], [1.18, 0.01, 16.2], [2.17, 3.25, 16.73], [4.87, 1.27, 17.26], [4.87, 3.81, 17.45], [2.17, 0.71, 17.97], [1.18, 2.55, 18.51], [3.88, 0.01, 18.83], [2.89, 3.25, 19.37], [0.19, 1.26, 19.86], [0.19, 3.81, 20.13], [2.87, 0.75, 20.61], [3.89, 2.54, 21.16], [1.19, -0.0, 21.47], [2.28, 3.35, 22.09], [4.9, 1.24, 22.43], [4.94, 3.78, 22.83], [2.17, 0.81, 23.28], [1.2, 2.52, 23.86], [3.84, -0.02, 24.04], [2.73, 3.41, 24.84], [4.86, 1.55, 24.98], [1.21, 4.98, 38.98], [4.96, 2.44, 38.11], [2.53, 2.45, 38.11], [3.74, 4.99, 36.98], [1.21, 3.7, 36.21], [1.22, 1.18, 36.22], [3.74, 2.44, 35.13], [2.47, 4.99, 34.22], [5.02, 4.99, 34.22], [1.21, 2.44, 33.22], [3.74, 1.17, 32.24], [3.74, 3.71, 32.24], [1.21, 4.98, 31.19], [4.99, 2.44, 30.29], [2.49, 2.44, 30.3], [3.76, 4.98, 29.12], [1.1, 3.65, 28.34], [1.33, 1.18, 28.38], [3.76, 2.46, 26.71], [2.48, 4.95, 26.52], [5.12, 4.99, 26.43]], "largest_force_eV_per_A": 0.049}, "notes_on_the_results": {"warnings": ["ZrO₂'s bare levels, and so the dipole, are those of its partly filled plane, and may be far from a real surface's. So may the line-up, where the crystals hardly bond."]}, "run_times": ["structure search with the learned potential PET-MAD and D3 (63 atoms): 186 s on 16 vCPUs (AMD EPYC).", "r²SCAN+rVV10 potentials and edges of a bulk crystal in our DFT code (12 atoms): 8 s on 16 vCPUs (Intel Xeon).", "HSE06 band edges of a bulk crystal in our DFT code (12 atoms): 8 s on 16 vCPUs (AMD EPYC).", "r²SCAN+rVV10 relaxation of a slab in our DFT code, 7 runs (21 to 63 atoms): 29 to 176 s each on 16 vCPUs (AMD EPYC, Intel Xeon).", "r²SCAN+rVV10 single point of a slab in our DFT code, 7 runs (21 to 63 atoms): 21 to 115 s each on 16 vCPUs (Intel Xeon)."]}